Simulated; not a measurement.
{"series": "Reactions of MoO2(acac)2 in the gas: exchange at Mo–acac", "what_changes": "the other molecule", "about": "These values are gathered from the members' own records, and the series may have further members that aren't given here. A pair of members is compared in the methods that have both. The methods disagree on it if two put it in opposite orders, each by more than any stated margin, and it's otherwise too close to tell if one is within that margin. Signs are counted likewise. A percentage is null where the mean size is within the margin. Agreement between methods doesn't show that they're right.", "quantities": [{"quantity": "the reaction's enthalpy at 298 K, in kJ/mol", "methods_and_checks": ["Single points in def2-TZVPD in PySCF, on ωB97X-D3(BJ) structures (or in a few cases ωB97X-V's) that the learned potential OrbMol-v2 proposed, with harmonic thermal terms. Each is one reaction of free molecules in the gas, which was listed by rule, and the pair may react faster in another way. Against measurements on small molecules, ωB97M-V missed three of our five marks. Its reaction enthalpies are off by 7 kJ/mol on average (8%) in 27 cases with no transition metal, which passed, and by 20 (24%) in 14 with one, which missed. Its 16 rates of abstraction are off threefold on average, which passed. Its 12 other rates are off twentyfold, and their changes between like cases by 106%, which missed. The worst are its only two of transition metals: Ti(NMe2)4 with NH3 is ten million times too slow, for no known reason, and Fe(CO)4 with H2, which changes spin, 20,000 times too fast. Its 20 activation energies are off by 7 kJ/mol (42%), which missed. In that order CCSD(T), which lacks that Ti case, is off by 6%, 16%, elevenfold, eightfold and 21%. Four more cases have no calculated rate. Nearly all the rates are of silanes and germanes, and none is of Mo, W, Ru, Rh or Ir, nor of an exchange between centres, a silylation, an addition to an oxo or a transfer of O."], "members": [{"member": "MoO2(acac)2 + (CH3)2NNH2 → MoO2(CH3N(CH3)NH)(acac) + Hacac (acac is acetylacetonate, C5H7O2)", "ωB97M-V": 38.1, "PW6B95-D3(BJ)": 29.8, "PBE0-D3(BJ)": 23.2, "r²SCAN-D4": 28.9}, {"member": "MoO2(acac)2 + (CH3)3CNH2 → MoO2((CH3)3CNH)(acac) + Hacac (acac is acetylacetonate, C5H7O2)", "ωB97M-V": 60.3, "PW6B95-D3(BJ)": 56.3, "PBE0-D3(BJ)": 48.3, "r²SCAN-D4": 60.9}, {"member": "MoO2(acac)2 + Al(CH3)2Cl → MoO2(acac)Cl + Al(acac)(CH3)2 (acac is acetylacetonate, C5H7O2)", "note": "Its own record has doubts.", "ωB97M-V": -76.7, "PW6B95-D3(BJ)": -82.8, "PBE0-D3(BJ)": -83.7, "r²SCAN-D4": -80.9}, {"member": "MoO2(acac)2 + Al(CH3)3 → MoO2(acac)(CH3) + Al(acac)(CH3)2 (acac is acetylacetonate, C5H7O2)", "note": "Its own record has doubts.", "ωB97M-V": -132.0, "PW6B95-D3(BJ)": -132.8, "PBE0-D3(BJ)": -132.7, "r²SCAN-D4": -125.5}, {"member": "MoO2(acac)2 + AlCl3 → MoO2(acac)Cl + Al(acac)Cl2 (acac is acetylacetonate, C5H7O2)", "note": "Its own record has doubts.", "ωB97M-V": -120.0, "PW6B95-D3(BJ)": -126.1, "PBE0-D3(BJ)": -128.0, "r²SCAN-D4": -123.9}, {"member": "MoO2(acac)2 + AlH(CH3)2 → MoH(O)2(acac) + Al(acac)(CH3)2 (acac is acetylacetonate, C5H7O2)", "note": "Its own record has doubts.", "ωB97M-V": -146.9, "PW6B95-D3(BJ)": -144.3, "PBE0-D3(BJ)": -145.3, "r²SCAN-D4": -135.0}, {"member": "MoO2(acac)2 + AlH3 → MoH(O)2(acac) + AlH2(acac) (acac is acetylacetonate, C5H7O2)", "note": "Its own record has doubts.", "ωB97M-V": -145.9, "PW6B95-D3(BJ)": -145.2, "PBE0-D3(BJ)": -146.0, "r²SCAN-D4": -135.6}, {"member": "MoO2(acac)2 + BCl3 → MoO2(acac)Cl + BCl2OC(CH3)(CHC(CH3)(O)) (acac is acetylacetonate, C5H7O2)", "note": "Its own record has doubts.", "ωB97M-V": -80.8, "PW6B95-D3(BJ)": -81.7, "PBE0-D3(BJ)": -87.2, "r²SCAN-D4": -77.3}, {"member": "MoO2(acac)2 + BH3 → MoH(O)2(acac) + BH2OC(CH3)(CHC(CH3)(O)) (acac is acetylacetonate, C5H7O2)", "note": "Its own record has doubts.", "ωB97M-V": -64.3, "PW6B95-D3(BJ)": -66.9, "PBE0-D3(BJ)": -71.3, "r²SCAN-D4": -50.9}, {"member": "MoO2(acac)2 + CH3CH(CH3)OH → MoO2(CH3CH(CH3)O)(acac) + Hacac (acac is acetylacetonate, C5H7O2)", "note": "Its own record has doubts.", "ωB97M-V": 24.1, "PW6B95-D3(BJ)": 20.4, "PBE0-D3(BJ)": 12.7, "r²SCAN-D4": 15.9}, {"member": "MoO2(acac)2 + CH3OH → MoO2(CH3O)(acac) + Hacac (acac is acetylacetonate, C5H7O2)", "note": "Its own record has doubts.", "ωB97M-V": 25.8, "PW6B95-D3(BJ)": 22.3, "PBE0-D3(BJ)": 14.4, "r²SCAN-D4": 16.5}, {"member": "MoO2(acac)2 + H2O2 → MoO2(acac)(OOH) + Hacac (acac is acetylacetonate, C5H7O2)", "ωB97M-V": 29.1, "PW6B95-D3(BJ)": 26.7, "PBE0-D3(BJ)": 21.7, "r²SCAN-D4": 16.7}, {"member": "MoO2(acac)2 + HCOOH → MoO2(HCOO)(acac) + Hacac (acac is acetylacetonate, C5H7O2)", "note": "Its own record has doubts.", "ωB97M-V": 21.3, "PW6B95-D3(BJ)": 22.6, "PBE0-D3(BJ)": 19.2, "r²SCAN-D4": 19.8}, {"member": "MoO2(acac)2 + HCl → MoO2(acac)Cl + Hacac (acac is acetylacetonate, C5H7O2)", "ωB97M-V": 16.1, "PW6B95-D3(BJ)": 10.3, "PBE0-D3(BJ)": 1.7, "r²SCAN-D4": 11.5}, {"member": "MoO2(acac)2 + HI → MoO2(acac)I + Hacac (acac is acetylacetonate, C5H7O2)", "ωB97M-V": 21.2, "PW6B95-D3(BJ)": 12.6, "PBE0-D3(BJ)": 3.2, "r²SCAN-D4": 18.9}, {"member": "MoO2(acac)2 + HN(CH3)2 → MoO2(N(CH3)2)(acac) + Hacac (acac is acetylacetonate, C5H7O2)", "ωB97M-V": 50.0, "PW6B95-D3(BJ)": 43.8, "PBE0-D3(BJ)": 33.5, "r²SCAN-D4": 41.0}, {"member": "MoO2(acac)2 + N2H4 → MoO2(NH2NH)(acac) + Hacac (acac is acetylacetonate, C5H7O2)", "ωB97M-V": 48.1, "PW6B95-D3(BJ)": 45.4, "PBE0-D3(BJ)": 39.8, "r²SCAN-D4": 45.9}, {"member": "MoO2(acac)2 + Si2H6 → MoH(O)2(acac) + CH3C(O)CHC(CH3)OSiH2SiH3 (acac is acetylacetonate, C5H7O2)", "note": "Its own record has doubts.", "ωB97M-V": 75.2, "PW6B95-D3(BJ)": 80.3, "PBE0-D3(BJ)": 82.2, "r²SCAN-D4": 101.3}, {"member": "MoO2(acac)2 + Si2H6 → MoO2(SiH3)(acac) + SiH3OC(CH3)(CHC(CH3)(O)) (acac is acetylacetonate, C5H7O2)", "note": "Its own record has doubts.", "ωB97M-V": 49.5, "PW6B95-D3(BJ)": 54.9, "PBE0-D3(BJ)": 61.5, "r²SCAN-D4": 82.0}, {"member": "MoO2(acac)2 + SiH(CH3)3 → MoH(O)2(acac) + Si(CH3)3(OC(CH3)(CHC(CH3)(O))) (acac is acetylacetonate, C5H7O2)", "note": "Its own record has doubts.", "ωB97M-V": 57.2, "PW6B95-D3(BJ)": 63.8, "PBE0-D3(BJ)": 62.6, "r²SCAN-D4": 81.4}, {"member": "MoO2(acac)2 + SiH2Cl2 → MoH(O)2(acac) + SiHCl2OC(CH3)(CHC(CH3)(O)) (acac is acetylacetonate, C5H7O2)", "ωB97M-V": 34.7, "PW6B95-D3(BJ)": 39.6, "PBE0-D3(BJ)": 39.4, "r²SCAN-D4": 55.2}, {"member": "MoO2(acac)2 + SiH2Cl2 → MoO2(SiHCl2)(acac) + Hacac (acac is acetylacetonate, C5H7O2)", "note": "Its own record has doubts.", "ωB97M-V": 82.9, "PW6B95-D3(BJ)": 79.8, "PBE0-D3(BJ)": 67.8, "r²SCAN-D4": 97.4}, {"member": "MoO2(acac)2 + SiH2Cl2 → MoO2(acac)Cl + SiH2ClOC(CH3)(CHC(CH3)(O)) (acac is acetylacetonate, C5H7O2)", "note": "Its own record has doubts.", "ωB97M-V": 29.6, "PW6B95-D3(BJ)": 23.8, "PBE0-D3(BJ)": 24.0, "r²SCAN-D4": 30.8}, {"member": "MoO2(acac)2 + SiH2I2 → MoO2(acac)I + SiH2IOC(CH3)(CHC(CH3)(O)) (acac is acetylacetonate, C5H7O2)", "note": "Its own record has doubts.", "ωB97M-V": 18.3, "PW6B95-D3(BJ)": 13.8, "PBE0-D3(BJ)": 15.0, "r²SCAN-D4": 21.9}, {"member": "MoO2(acac)2 + SiH3N(CH3)2 → MoO2(N(CH3)2)(acac) + SiH3OC(CH3)(CHC(CH3)(O)) (acac is acetylacetonate, C5H7O2)", "ωB97M-V": 54.5, "PW6B95-D3(BJ)": 47.0, "PBE0-D3(BJ)": 46.4, "r²SCAN-D4": 52.4}, {"member": "MoO2(acac)2 + SiH4 → MoO2(SiH3)(acac) + Hacac (acac is acetylacetonate, C5H7O2)", "note": "Its own record has doubts.", "ωB97M-V": 98.3, "PW6B95-D3(BJ)": 96.5, "PBE0-D3(BJ)": 84.4, "r²SCAN-D4": 113.7}, {"member": "MoO2(acac)2 + SiHCl3 → MoO2(SiCl3)(acac) + Hacac (acac is acetylacetonate, C5H7O2)", "note": "Its own record has doubts.", "ωB97M-V": 80.8, "PW6B95-D3(BJ)": 77.3, "PBE0-D3(BJ)": 65.2, "r²SCAN-D4": 95.0}, {"member": "MoO2(acac)2 + Zn(C2H5)2 → MoO2(C2H5)(acac) + Zn(C2H5)(acac) (acac is acetylacetonate, C5H7O2)", "note": "Its own record has doubts.", "ωB97M-V": -28.5, "PW6B95-D3(BJ)": -28.5, "PBE0-D3(BJ)": -31.3, "r²SCAN-D4": -21.9}], "agreement": {"margin": 4.0, "all methods": {"on_each_member's_sign": {"agree": 26, "disagree": 0, "too_close_to_tell": 2}, "on_each_pair's_order": {"agree": 330, "disagree": 10, "too_close_to_tell": 38}}, "PW6B95-D3(BJ) against ωB97M-V": {"on_each_member's_sign": {"agree": 28, "disagree": 0}, "on_each_pair's_order": {"agree": 348, "disagree": 1, "too_close_to_tell": 29}, "mean_difference": -2.19, "mean_absolute_difference_as_percent_of_the_mean_size": 6.7, "mean_absolute_difference_in_changes_between_members_as_percent_of_their_mean_size": 6.1}, "PBE0-D3(BJ) against ωB97M-V": {"on_each_member's_sign": {"agree": 26, "disagree": 0, "too_close_to_tell": 2}, "on_each_pair's_order": {"agree": 340, "disagree": 6, "too_close_to_tell": 32}, "mean_difference": -6.4, "mean_absolute_difference_as_percent_of_the_mean_size": 14.1, "mean_absolute_difference_in_changes_between_members_as_percent_of_their_mean_size": 11.3}, "r²SCAN-D4 against ωB97M-V": {"on_each_member's_sign": {"agree": 28, "disagree": 0}, "on_each_pair's_order": {"agree": 341, "disagree": 8, "too_close_to_tell": 29}, "mean_difference": 4.86, "mean_absolute_difference_as_percent_of_the_mean_size": 16.0, "mean_absolute_difference_in_changes_between_members_as_percent_of_their_mean_size": 17.2}}}, {"quantity": "the enthalpy of the fastest path's highest saddle over the free reactants at 298 K, in kJ/mol", "methods_and_checks": ["Single points in def2-TZVPD in PySCF, on ωB97X-D3(BJ) structures (or in a few cases ωB97X-V's) that the learned potential OrbMol-v2 proposed, with harmonic thermal terms. Each is one reaction of free molecules in the gas, which was listed by rule, and the pair may react faster in another way. Against measurements on small molecules, ωB97M-V missed three of our five marks. Its reaction enthalpies are off by 7 kJ/mol on average (8%) in 27 cases with no transition metal, which passed, and by 20 (24%) in 14 with one, which missed. Its 16 rates of abstraction are off threefold on average, which passed. Its 12 other rates are off twentyfold, and their changes between like cases by 106%, which missed. The worst are its only two of transition metals: Ti(NMe2)4 with NH3 is ten million times too slow, for no known reason, and Fe(CO)4 with H2, which changes spin, 20,000 times too fast. Its 20 activation energies are off by 7 kJ/mol (42%), which missed. In that order CCSD(T), which lacks that Ti case, is off by 6%, 16%, elevenfold, eightfold and 21%. Four more cases have no calculated rate. Nearly all the rates are of silanes and germanes, and none is of Mo, W, Ru, Rh or Ir, nor of an exchange between centres, a silylation, an addition to an oxo or a transfer of O."], "members": [{"member": "MoO2(acac)2 + (CH3)3CNH2 → MoO2((CH3)3CNH)(acac) + Hacac (acac is acetylacetonate, C5H7O2)", "ωB97M-V": 12.3, "PW6B95-D3(BJ)": 16.0, "PBE0-D3(BJ)": 8.3, "r²SCAN-D4": 12.6}, {"member": "MoO2(acac)2 + Al(CH3)2Cl → MoO2(acac)Cl + Al(acac)(CH3)2 (acac is acetylacetonate, C5H7O2)", "note": "Its own record has doubts.", "ωB97M-V": -68.0, "PW6B95-D3(BJ)": -75.4, "PBE0-D3(BJ)": -69.2, "r²SCAN-D4": -68.5}, {"member": "MoO2(acac)2 + Al(CH3)3 → MoO2(acac)(CH3) + Al(acac)(CH3)2 (acac is acetylacetonate, C5H7O2)", "note": "Its own record has doubts.", "ωB97M-V": -18.8, "PW6B95-D3(BJ)": -24.6, "PBE0-D3(BJ)": -18.7, "r²SCAN-D4": -18.5}, {"member": "MoO2(acac)2 + AlCl3 → MoO2(acac)Cl + Al(acac)Cl2 (acac is acetylacetonate, C5H7O2)", "note": "Its own record has doubts.", "ωB97M-V": -92.5, "PW6B95-D3(BJ)": -99.3, "PBE0-D3(BJ)": -94.1, "r²SCAN-D4": -90.7}, {"member": "MoO2(acac)2 + BCl3 → MoO2(acac)Cl + BCl2OC(CH3)(CHC(CH3)(O)) (acac is acetylacetonate, C5H7O2)", "note": "Its own record has doubts.", "ωB97M-V": 18.8, "PW6B95-D3(BJ)": 23.8, "PBE0-D3(BJ)": 25.2, "r²SCAN-D4": 30.5}, {"member": "MoO2(acac)2 + BH3 → MoH(O)2(acac) + BH2OC(CH3)(CHC(CH3)(O)) (acac is acetylacetonate, C5H7O2)", "note": "Its own record has doubts.", "ωB97M-V": -13.5, "PW6B95-D3(BJ)": -13.3, "PBE0-D3(BJ)": -9.8, "r²SCAN-D4": 3.1}, {"member": "MoO2(acac)2 + CH3CH(CH3)OH → MoO2(CH3CH(CH3)O)(acac) + Hacac (acac is acetylacetonate, C5H7O2)", "note": "Its own record has doubts.", "ωB97M-V": -18.4, "PW6B95-D3(BJ)": -13.7, "PBE0-D3(BJ)": -23.7, "r²SCAN-D4": -27.6}, {"member": "MoO2(acac)2 + CH3OH → MoO2(CH3O)(acac) + Hacac (acac is acetylacetonate, C5H7O2)", "note": "Its own record has doubts.", "ωB97M-V": -15.7, "PW6B95-D3(BJ)": -11.0, "PBE0-D3(BJ)": -19.0, "r²SCAN-D4": -25.0}, {"member": "MoO2(acac)2 + H2O2 → MoO2(acac)(OOH) + Hacac (acac is acetylacetonate, C5H7O2)", "ωB97M-V": -0.1, "PW6B95-D3(BJ)": 1.8, "PBE0-D3(BJ)": -6.6, "r²SCAN-D4": -14.9}, {"member": "MoO2(acac)2 + HCOOH → MoO2(HCOO)(acac) + Hacac (acac is acetylacetonate, C5H7O2)", "note": "Its own record has doubts.", "ωB97M-V": -10.6, "PW6B95-D3(BJ)": -7.6, "PBE0-D3(BJ)": -15.0, "r²SCAN-D4": -19.5}, {"member": "MoO2(acac)2 + HCl → MoO2(acac)Cl + Hacac (acac is acetylacetonate, C5H7O2)", "ωB97M-V": 36.5, "PW6B95-D3(BJ)": 31.9, "PBE0-D3(BJ)": 28.2, "r²SCAN-D4": 34.6}, {"member": "MoO2(acac)2 + HI → MoO2(acac)I + Hacac (acac is acetylacetonate, C5H7O2)", "ωB97M-V": 52.1, "PW6B95-D3(BJ)": 46.3, "PBE0-D3(BJ)": 35.8, "r²SCAN-D4": 42.6}, {"member": "MoO2(acac)2 + HN(CH3)2 → MoO2(N(CH3)2)(acac) + Hacac (acac is acetylacetonate, C5H7O2)", "ωB97M-V": 7.7, "PW6B95-D3(BJ)": 11.5, "PBE0-D3(BJ)": 7.6, "r²SCAN-D4": 8.6}, {"member": "MoO2(acac)2 + N2H4 → MoO2(NH2NH)(acac) + Hacac (acac is acetylacetonate, C5H7O2)", "ωB97M-V": 8.9, "PW6B95-D3(BJ)": 10.6, "PBE0-D3(BJ)": 5.3, "r²SCAN-D4": 4.5}, {"member": "MoO2(acac)2 + Si2H6 → MoH(O)2(acac) + CH3C(O)CHC(CH3)OSiH2SiH3 (acac is acetylacetonate, C5H7O2)", "note": "Its own record has doubts.", "ωB97M-V": 128.8, "PW6B95-D3(BJ)": 120.1, "PBE0-D3(BJ)": 124.5, "r²SCAN-D4": 132.2}, {"member": "MoO2(acac)2 + Si2H6 → MoO2(SiH3)(acac) + SiH3OC(CH3)(CHC(CH3)(O)) (acac is acetylacetonate, C5H7O2)", "note": "Its own record has doubts.", "ωB97M-V": 162.2, "PW6B95-D3(BJ)": 157.6, "PBE0-D3(BJ)": 162.7, "r²SCAN-D4": 172.9}, {"member": "MoO2(acac)2 + SiH(CH3)3 → MoH(O)2(acac) + Si(CH3)3(OC(CH3)(CHC(CH3)(O))) (acac is acetylacetonate, C5H7O2)", "note": "Its own record has doubts.", "ωB97M-V": 128.7, "PW6B95-D3(BJ)": 124.9, "PBE0-D3(BJ)": 127.0, "r²SCAN-D4": 130.7}, {"member": "MoO2(acac)2 + SiH2Cl2 → MoH(O)2(acac) + SiHCl2OC(CH3)(CHC(CH3)(O)) (acac is acetylacetonate, C5H7O2)", "ωB97M-V": 87.6, "PW6B95-D3(BJ)": 74.5, "PBE0-D3(BJ)": 76.9, "r²SCAN-D4": 83.9}, {"member": "MoO2(acac)2 + SiH2Cl2 → MoO2(SiHCl2)(acac) + Hacac (acac is acetylacetonate, C5H7O2)", "note": "Its own record has doubts.", "ωB97M-V": 191.8, "PW6B95-D3(BJ)": 177.2, "PBE0-D3(BJ)": 171.6, "r²SCAN-D4": 185.3}, {"member": "MoO2(acac)2 + SiH2Cl2 → MoO2(acac)Cl + SiH2ClOC(CH3)(CHC(CH3)(O)) (acac is acetylacetonate, C5H7O2)", "note": "Its own record has doubts.", "ωB97M-V": 80.1, "PW6B95-D3(BJ)": 74.2, "PBE0-D3(BJ)": 77.3, "r²SCAN-D4": 81.0}, {"member": "MoO2(acac)2 + SiH2I2 → MoO2(acac)I + SiH2IOC(CH3)(CHC(CH3)(O)) (acac is acetylacetonate, C5H7O2)", "note": "Its own record has doubts.", "ωB97M-V": 25.9, "PW6B95-D3(BJ)": 19.6, "PBE0-D3(BJ)": 22.0, "r²SCAN-D4": 29.8}, {"member": "MoO2(acac)2 + SiH3N(CH3)2 → MoO2(N(CH3)2)(acac) + SiH3OC(CH3)(CHC(CH3)(O)) (acac is acetylacetonate, C5H7O2)", "ωB97M-V": 64.9, "PW6B95-D3(BJ)": 67.8, "PBE0-D3(BJ)": 78.1, "r²SCAN-D4": 69.3}, {"member": "MoO2(acac)2 + SiH4 → MoO2(SiH3)(acac) + Hacac (acac is acetylacetonate, C5H7O2)", "note": "Its own record has doubts.", "ωB97M-V": 202.7, "PW6B95-D3(BJ)": 194.1, "PBE0-D3(BJ)": 178.8, "r²SCAN-D4": 184.4}], "agreement": {"margin": 4.0, "all methods": {"on_each_member's_sign": {"agree": 21, "disagree": 0, "too_close_to_tell": 2}, "on_each_pair's_order": {"agree": 231, "disagree": 5, "too_close_to_tell": 17}}, "PW6B95-D3(BJ) against ωB97M-V": {"on_each_member's_sign": {"agree": 22, "disagree": 0, "too_close_to_tell": 1}, "on_each_pair's_order": {"agree": 240, "disagree": 1, "too_close_to_tell": 12}, "mean_difference": -2.8, "mean_absolute_difference_as_percent_of_the_mean_size": 8.8, "mean_absolute_difference_in_changes_between_members_as_percent_of_their_mean_size": 7.7}, "PBE0-D3(BJ) against ωB97M-V": {"on_each_member's_sign": {"agree": 22, "disagree": 0, "too_close_to_tell": 1}, "on_each_pair's_order": {"agree": 236, "disagree": 0, "too_close_to_tell": 17}, "mean_difference": -4.27, "mean_absolute_difference_as_percent_of_the_mean_size": 10.1, "mean_absolute_difference_in_changes_between_members_as_percent_of_their_mean_size": 9.7}, "r²SCAN-D4 against ωB97M-V": {"on_each_member's_sign": {"agree": 21, "disagree": 0, "too_close_to_tell": 2}, "on_each_pair's_order": {"agree": 237, "disagree": 1, "too_close_to_tell": 15}, "mean_difference": -1.31, "mean_absolute_difference_as_percent_of_the_mean_size": 9.9, "mean_absolute_difference_in_changes_between_members_as_percent_of_their_mean_size": 10.7}}}]}